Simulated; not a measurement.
{"reaction": "RhF6 + In(CH3)3 → Rh(CH3)F5 + In(CH3)2F", "what": "Exchange of ligands in the gas: F on Rh changes places with CH3 on the In of In(CH3)3.", "about": "One reaction of two uncharged molecules in the gas. The first is a precursor for atomic layer or chemical vapour deposition, a fragment of one or the product of its earlier exchanges, and the other a co-reactant, etchant, by-product or radical that it may meet. Such reactions run where doses overlap, and are only analogues of those on a surface. The reaction was listed by rule, so the same pair may react faster in another way, and its molecules may never have been made. Each is taken as a monomer, though some, such as BH3 and many of Al's, dimerise. Formulas show which atoms are joined, and no multiple bonds.", "method": {"program": "PySCF 2.15.1, in Gaussian basis sets with density fitting. Elements beyond Kr have scalar-relativistic core potentials, and lighter ones no relativity.", "search": "The learned potential OrbMol-v2 searched each molecule's shapes, conformers and spins. It sought the path from random guesses with the bonds half made, and by drawing the free molecules together, and followed each saddle down on both sides. Isomers of one complex are taken to interconvert freely.", "structures": "The lowest few forms of each molecule and the lowest path's saddles were relaxed in ωB97X-D3(BJ), in def2-TZVP with def2-SVP on C and H. So were that path's intermediates, and the reactants' complex and the deepest one where the potential binds them by over 34 kJ/mol, in one whole spin. That functional also gave the harmonic vibrations (by finite differences), the dipoles, the Mayer bond orders and the Hirshfeld charges, whose free atoms are spherical, spin-restricted Hartree–Fock ones.", "energies": "Single points on those structures in def2-TZVPD, with no counterpoise correction. ωB97M-V is the main method, and each molecule has the spin that is lowest in it. Open shells are unrestricted, and so is a singlet saddle, pair's complex or molecule with a partly filled d shell, where ωB97X-D3(BJ) finds that lower. Those states were tested for stability only in that functional, from which the others start. The d⁰ molecules of Cr, Ru and Os were tested too, unless a doubt says otherwise, but are taken as open shells only where all four functionals prefer that by 8 kJ/mol or more, since exact exchange favours it. Other singlet molecules are restricted and untested. r²SCAN has no exact exchange, and usually puts barriers too low. Spin–orbit coupling is left out, but for the levels of free O, OH and halogen atoms, which are from separate first-order PBE0 runs in our DFT code.", "CCSD(T)": "On restricted Hartree–Fock orbitals with a frozen core, in def2-TZVPP, plus MP2's change on going to def2-QZVPP. It isn't extrapolated to a complete basis. Transition metals' outer s and p shells, and the d shells of Ga to Br and In to I, are correlated in these valence bases with no counterpoise correction, which overbinds their saddles and complexes (by up to 26 kJ/mol, or 39%, in a few tests in MP2).", "thermal_terms": "Ideal gases at 1 bar, of rigid rotors with unscaled harmonic vibrations, each in one conformer. The entropy of modes under about 100 cm⁻¹ is damped by Grimme's formula. All the methods share these terms.", "rates": "Transition-state theory from the free reactants over each saddle, with Eckart's tunnelling. That is in series with their meeting, as hard spheres 5 Å across, and with the products' parting, by detailed balance with such a meeting (or for a single product, with its falling apart at kT/h). They're forward rates, in the limit of high pressure, with any complex in a steady state. An error of 10 kJ/mol changes one eightfold at 300 °C. The shared entropies' error can be tenfold too, and isn't in the spread."}, "known_errors": ["Against measurements on small molecules, ωB97M-V missed three of our five marks. Its reaction enthalpies are off by 7 kJ/mol on average (8%) in 27 cases with no transition metal, which passed, and by 20 (24%) in 14 with one, which missed. Its 16 rates of abstraction are off threefold on average, which passed. Its 12 other rates are off twentyfold, and their changes between like cases by 106%, which missed. The worst are its only two of transition metals: Ti(NMe2)4 with NH3 is ten million times too slow, for no known reason, and Fe(CO)4 with H2, which changes spin, 20,000 times too fast. Its 20 activation energies are off by 7 kJ/mol (42%), which missed. In that order CCSD(T), which lacks that Ti case, is off by 6%, 16%, elevenfold, eightfold and 21%. Four more cases have no calculated rate. Nearly all the rates are of silanes and germanes, and none is of Mo, W, Ru, Rh or Ir, nor of an exchange between centres, a silylation, an addition to an oxo or a transfer of O.", "In 47 random cases with a rate, most of them small, a separate search from other random starts gave one over ten times higher in 1 (2%), by 300,000 times, and over ten times lower in 2.", "DFT refines only the potential's lowest saddle for a stage, unless that fails. "], "caution": "Some of these results are doubtful; see the notes after them.", "molecules": {"RhF6": {"spin": "quartet", "reacting_bonds": ["Rh–F 1.81 Å, order 0.90"], "charges_e": ["Rh +1.05"], "dipole_D": 0.0, "symmetry_number": 24}, "In(CH3)3": {"spin": "singlet", "reacting_bonds": ["In–C 2.15 Å, order 1.03"], "charges_e": ["In +0.60"], "dipole_D": 0.01, "symmetry_number": 6}, "Rh(CH3)F5": {"spin": "quartet", "reacting_bonds": ["Rh–C 2.12 Å, order 0.80"], "charges_e": ["Rh +0.90"], "dipole_D": 4.8, "symmetry_number": 1}, "In(CH3)2F": {"spin": "singlet", "reacting_bonds": ["In–F 1.98 Å, order 0.78"], "charges_e": ["In +0.68"], "dipole_D": 3.74, "symmetry_number": 2}}, "reaction_enthalpy_at_298_K_kJ_mol": {"ωB97M-V": -209.0, "PW6B95-D3(BJ)": -200.4, "PBE0-D3(BJ)": -182.4, "r²SCAN-D4": -152.8, "CCSD(T)": -202.4, "range": "56.2 kJ/mol, 30% of their mean size", "signs": "agree"}, "of_which_zero_point_kJ_mol": 1.2, "reaction_entropy_at_298_K_J_mol_K": 28.6, "ωB97M-V_reaction_free_energy_at_1_bar_kJ_mol": {"100 °C": -219.8, "200 °C": -222.9, "300 °C": -226.1, "400 °C": -229.3}, "paths": [{"whole_spin": "quartet", "tries": 192, "path": "The lowest that one search found. A lower one may exist.", "another_search": "Those tries were in two searches, of which the other gave a path that DFT didn't confirm whole.", "stages": [{"no_barrier": "On the potential the free reactants can fall together into an intermediate with no barrier. ωB97X-D3(BJ) single points at 9 places on that approach, from -280 to -361 kJ/mol over those molecules in their lowest spins, show none over 4 kJ/mol, though one between two of them wouldn't show, and that functional and basis tend to bind more than ωB97M-V does."}, {"saddle_between": "an intermediate that of the reacting bonds has only the old Rh–F and the new In–F and the products' complex, by descents on the potential, whose saddle is like this one", "imaginary_mode_cm-1": "146i", "enthalpy_over_the_free_reactants_at_298_K_kJ_mol": {"ωB97M-V": -379.0, "PW6B95-D3(BJ)": -342.3, "PBE0-D3(BJ)": -293.9, "r²SCAN-D4": -225.9, "range": "153.1 kJ/mol, 49% of their mean size", "signs": "agree"}, "of_which_zero_point_kJ_mol": -11.4, "entropy_at_298_K_J_mol_K": -138.6, "parting": ["Rh–F 2.45 Å, order 0.21", "In–C 4.67 Å, order 0.00"], "forming": ["Rh–C 2.99 Å, order 0.20", "In–F 2.02 Å, order 0.58"], "other_bonds_between_the_two": ["F–In 2.11 Å, order 0.37", "F–In 2.11 Å, order 0.37"], "charge_on_the_first_reactants_atoms_e": -0.8, "spin_on_them": 1.16, "structure_Å": "Rh 0.00 0.00 0.00; F 1.95 -0.54 0.02; F -0.08 -0.28 -1.80; F -1.72 0.55 0.26; F 0.23 -2.19 1.07; F 0.53 1.76 -0.29; F 0.40 0.24 1.97; In 1.81 -1.32 1.97; C 3.08 -2.28 3.35; H 2.73 -3.31 3.49; H 4.10 -2.27 2.97; H 3.04 -1.74 4.31; C -1.94 -2.16 -0.67; H -2.47 -1.49 -1.36; H -1.20 -2.86 -1.06; H -2.31 -2.29 0.34; C 3.31 0.96 2.25; H 4.27 0.55 1.91; H 3.16 1.11 3.32; H 2.68 1.50 1.53"}], "lowest_complexes_found": [{"what": "the products' complex", "enthalpy_over_the_free_reactants_at_298_K_kJ_mol": {"ωB97M-V": -519.6, "PW6B95-D3(BJ)": -484.9, "PBE0-D3(BJ)": -457.9, "r²SCAN-D4": -402.0, "range": "117.6 kJ/mol, 25% of their mean size", "signs": "agree"}, "entropy_at_298_K_J_mol_K": -113.4, "parting": ["Rh–F 4.25 Å, order 0.00", "In–C 4.95 Å, order 0.00"], "forming": ["Rh–C 2.02 Å, order 0.96", "In–F 1.95 Å, order 0.84"], "other_bonds_between_the_two": ["F–In 2.08 Å, order 0.40", "F–In 2.26 Å, order 0.20"], "charge_on_the_first_reactants_atoms_e": -0.76, "spin_on_them": 2.08}, {"what": "the reactants' complex", "enthalpy_over_the_free_reactants_at_298_K_kJ_mol": {"ωB97M-V": -426.9, "PW6B95-D3(BJ)": -388.7, "PBE0-D3(BJ)": -343.6, "r²SCAN-D4": -275.1, "range": "151.8 kJ/mol, 42% of their mean size", "signs": "agree"}, "entropy_at_298_K_J_mol_K": -130.5, "parting": ["Rh–F 2.08 Å, order 0.36", "In–C 2.60 Å, order 0.40"], "forming": ["Rh–C 4.38 Å, order 0.00", "In–F 2.11 Å, order 0.42"], "other_bonds_between_the_two": ["F–In 2.12 Å, order 0.38", "F–In 2.14 Å, order 0.36"], "charge_on_the_first_reactants_atoms_e": -0.86, "spin_on_them": 1.05}]}], "rates": {"°C": [100, 200, 300, 400], "log10_rate_constant_cm3_per_molecule_and_s": {"ωB97M-V": [-9.6, -9.6, -9.5, -9.5], "PW6B95-D3(BJ)": [-9.6, -9.6, -9.5, -9.5], "PBE0-D3(BJ)": [-9.6, -9.6, -9.5, -9.5], "r²SCAN-D4": [-9.6, -9.6, -9.5, -9.5], "range": [0.0, 0.0, 0.0, 0.0]}, "ωB97M-V_log10_chance_per_collision": [0.0, 0.0, 0.0, 0.0], "ωB97M-V_limited_at_300_°C_by": "the reactants' meeting, so this is only a ceiling, and the need to line up can make the real rate far lower", "ωB97M-V_tunnelling_factor_at_the_highest_saddle": [1.0, 1.0, 1.0, 1.0]}, "doubts": ["Some of these results are doubtful; see the notes after them."], "notes_on_the_results": {"caution": ["No doublet minimum was found for Rh(CH3)F5. In ωB97X-D3(BJ) every such start rearranged, the best to a form at least 264 kJ/mol lower, in which a new C–F bond has formed and a ligand has left the Rh. So the values below are for a high-lying quartet, and not for what the pair would really form."], "doubts": ["CCSD(T) is unsure for Rh(CH3)F5, whose T1 diagnostic is 0.060.", "In ωB97X-D3(BJ) Rh(CH3)F5 has a doublet form at least 264 kJ/mol lower, in which a new C–F bond has formed and a ligand has left the Rh, so it may not last.", "Its highest saddle lies below the free reactants in electronic energy, where transition-state theory overstates the rate.", "At 100 °C and 1 bar a complex's free energy in ωB97M-V is 256 kJ/mol under both the free reactants' and the products'. So once collisions have cooled it the pair can be held there, and the products may come far more slowly than this rate, which counts only free reactants."]}, "run_times": ["search over shapes, conformers and spins, with the learned potential OrbMol-v2, 4 runs (7 to 13 atoms): 15 to 32 s each on 4 vCPUs (AMD EPYC, Intel Xeon).", "ωB97X-D3(BJ) relaxations and vibrations, and single points in four functionals, in PySCF (7 atoms): 8,030 s on 16 vCPUs (AMD EPYC).", "ωB97X-D3(BJ) relaxations and vibrations, and single points in four functionals, in PySCF, 2 runs (10 to 13 atoms): 242 to 356 s each on 4 vCPUs (AMD EPYC, Intel Xeon).", "ωB97X-D3(BJ) relaxations and vibrations, and single points in four functionals, in PySCF (10 atoms): 1,330 s on 8 vCPUs (AMD EPYC).", "search for a reaction's path, with the learned potential OrbMol-v2, 2 runs (20 atoms): 577 to 586 s each on 16 vCPUs (AMD EPYC, Intel Xeon).", "ωB97X-D3(BJ) single points along a path, and a saddle search from its top, in PySCF (20 atoms): 24,597 s on 16 vCPUs (AMD EPYC).", "ωB97X-D3(BJ) saddle search and vibrations, and single points in four functionals, in PySCF, 2 runs (20 atoms): 7,476 to 21,764 s each on 16 vCPUs (AMD EPYC).", "ωB97X-D3(BJ) relaxation of a complex, its vibrations, and single points in four functionals, in PySCF, 6 runs (20 atoms): 5,915 to 10,001 s each on 16 vCPUs (AMD EPYC).", "ωB97X-D3(BJ) single points along a path, in PySCF (20 atoms): 2,755 s on 16 vCPUs (AMD EPYC).", "CCSD(T) in a triple-zeta basis, and MP2 in that and a quadruple-zeta one, in PySCF (7 atoms): 4,445 s on 16 vCPUs (AMD EPYC).", "CCSD(T) in a triple-zeta basis, and MP2 in that and a quadruple-zeta one, in PySCF, 2 runs (10 to 13 atoms): 203 to 517 s each on 8 vCPUs (AMD EPYC).", "CCSD(T) in a triple-zeta basis, and MP2 in that and a quadruple-zeta one, in PySCF (10 atoms): 11,598 s on 32 vCPUs (AMD EPYC)."]}